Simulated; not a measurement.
{"film": "amorphous In–Ga–Zn oxide (In:Ga:Zn = 1:4:1)", "defect": "one added F", "series": "Added F atoms in amorphous In–Ga–Zn oxide (In:Ga:Zn = 1:4:1), from site to site", "method": "Plane-wave PAW DFT in our DFT code, at the one k-point (¼, ¼, ¼) and at the film's own fixed lattice. r²SCAN found the structures, with the middle of a smooth cutoff at 330 eV in the searches and then at 540 eV. HSE06, DD-PBE0 and HISS are single points at those structures, at 510 eV. DD-PBE0 has 1/ε∞ = 0.294 of exact exchange, by the film's calculated ε∞, and HISS is a double range-separated hybrid. An even number of electrons was relaxed without spin, and then tested for a lower magnetic state in r²SCAN, but not in the hybrids. \"HSE06, relaxed\" is no single point, but has each structure converged again in HSE06. At each charge DFT relaxed starting structures about the site. Where a first round of those gave a form of the wanted sort, with an even number of electrons, a learned potential proposed more. The lowest form of that sort was taken, which needn't be the lowest in the cell. Where hops were searched, it then settled, step by step, into any lower minimum that it reaches with its charge kept, either over less than 0.2 eV or, if that minimum is no hop away, by a way no higher than its lowest hop. The film wasn't annealed about it. Only the ion F⁻ was searched, between the film's atoms or in the place of an O that it pushes out. The first starts lay within about 3.5 Å of the chosen O, and were followed wherever they relaxed to. A hop moves the defect by over 1.5 Å, or changes which anions are bonded to each other. It keeps its charge all the way, and in r²SCAN has a barrier back of at least 0.15 eV. Ways on which the charge leaves for a band weren't aimed at, and don't count. A move of under 2.5 Å counts only if the ion both loses a metal and gains one. Changing places with an O was hardly searched. A hop may only cross the void that it's in, and leaving that can take several times as much, so the lowest doesn't show how mobile it is. A hop's barrier is r²SCAN's highest saddle over the start, with no zero-point energy or correction for images. Where it has several, those within 0.1 eV of that one were tested too, and some lower ones, as where its prefactor is large. Its rate adds the waiting time over any of them that lengthens the wait by a quarter or more in some method. An untested one may still be the slowest. A rate is along that one way, and counts no time in any minimum but the start. A hop's end may fall further. A single hop may be undone, so these aren't the activation energies of diffusion. Climbing-image nudged elastic bands (NEBs) ran towards the likeliest neighbouring minima. A saddle was sought at each hump, and any that converged was relaxed down both sides, until saddles, or NEBs with no hump, joined the two ends, or a few rounds had run. The lowest hops found are given, with each sort of end in turn. Rates are from harmonic transition-state theory with quantum modes and no thermal expansion, times Skodje and Truhlar's tunnelling factor for a parabolic barrier. A prefactor is one saddle's rate divided by exp(−barrier/kT), so it includes the zero-point energy, which the barrier leaves out. Every method's rate has r²SCAN's prefactor, in which any other mode within 15 cm⁻¹ of zero counts as 15. The modes are the whole cell's, at the lower cutoff. Structures and charges are r²SCAN's. A way that was still unjoined after a few rounds of NEBs was dropped, unless those put it under every joined hop, in which case more were run. In, Ga and Zn count as bonded to O, F or N within 2.65, 2.35 and 2.5 Å, and to Cl within 0.35 more. Two anions are bonded within 2.1 Å, or 2.3 with Cl. A metal's count of O leaves out an added O₂. Its bond to O is broken or made if it passes that length by 0.15 Å on both sides.", "film's_making": "The film is modelled by 8 cubic, periodic and stoichiometric cells of 174 atoms, with no surface and no hydrogen of their own. A learned potential cooled each from a melt, at 10 K/ps from 1,900 to 700 K, at no pressure. r²SCAN relaxed the cells to zero pressure, though a cube keeps a shear stress of about 1 GPa, and aged them: it put a vacancy (neutral, and +2) or a proton at each O, or a hydride beside each metal atom, relaxed, undid that and relaxed again, and kept any form that was over 0.04 eV lower with no O–O or metal–metal bond. A wider search can still find lower ones. A sputtered or ALD film isn't made so, and its structure may differ.", "known_errors": "At 14 sites of seven such defects in two compositions, r²SCAN's search was repeated with about twice the starts and paths. Two, of F and Cl in an O's place, found lower starts and hadn't ended. Of the others' 14 lowest barriers, eight stayed within 0.05 eV, and six fell, by 3 to 23%, so a lower hop is often missed. Converged again in cells four times as large, in r²SCAN at the lower cutoff, 13 barriers moved by 0.06 eV (root mean square; 4% of their mean), and one of them by about 20%. Another, which moves 26 atoms, didn't converge there. At the same structures, 94 r²SCAN barriers, none of them O₂'s, differed in VASP by 0.05 eV (root mean square; 4% of their mean), and the oxide ion's by 9%. Against the RPA at the same structures, 131 barriers of F, Cl, N₂ and the oxide ion differed by 8% in r²SCAN, 4% in HSE06, 5% in DD-PBE0 and 14% in HISS (root mean squares, over their mean of 1.3 eV). These defects' prefactors weren't tested, and nor was the harmonic approximation.", "lab_check": "We know of no measured barrier or rate that is surely this defect's, so these values are unchecked.", "cell": {"atoms": "In12 Ga48 Zn12 O102", "side_Å": 12.87, "film's_density_g/cm³": 5.53}, "site": "cell 4, site 112, an O that was chosen at random, apart from its cell's others", "charges": [{"charge": "−1", "start": {"it_is": "a fluoride ion", "its_anions": [{"atom": "F", "its_metals_(and_how_many_O_each_has)": "Ga at 1.96 Å (4 O), Ga at 2.11 Å (4 O)", "Bader_charge_e": -0.79}]}, "search": "21 relaxations at neighbouring places, 18 NEBs and 24 saddles, some of which may be the same", "hops": [{"hop": "F moves to another place", "its_move_Å": 2.21, "its_metals": {"kept": "none", "lost": "Ga2", "gained": "Zn2"}, "saddles_on_the_way": 2, "film's_change": {"furthest_move": "F by 2.21 Å", "move_over_0.5_Å": "1 F, 1 O and 1 Zn", "bonds_broken": "2 Zn–O", "bonds_made": "1 Zn–O"}, "saddle": {"its_unstable_mode_moves_most": "F", "its_anions": [{"atom": "F", "its_metals_(and_how_many_O_each_has)": "Zn at 1.95 Å (3 O)", "Bader_charge_e": -0.8}], "atoms_within_3.5_Å_of_the_moving_F_xyz": "F 0.00 0.00 0.00; Zn -0.25 0.18 -1.92; Ga -1.17 2.04 0.88; Zn -2.01 -1.19 0.94; O -2.36 0.70 0.52; O -0.71 -1.39 2.34; Ga 0.05 0.12 2.99; O 2.79 -0.14 -1.09; O -1.68 1.58 -1.96; O 0.36 3.00 0.40; O 1.12 1.54 -2.43; O -0.09 -1.67 -2.66; O -0.60 1.80 2.68; Ga -3.20 0.70 -1.19; O 1.88 -0.14 2.93", "imaginary_wavenumber_cm⁻¹": 115}, "end": {"it_is": "a fluoride ion", "its_anions": [{"atom": "F", "its_metals_(and_how_many_O_each_has)": "Zn at 1.97 Å (3 O), Zn at 2.07 Å (4 O)", "Bader_charge_e": -0.79}]}, "end_over_the_start_eV": {"r²SCAN": 0.17, "HSE06": 0.17, "DD-PBE0": 0.16, "HISS": 0.12, "HSE06, relaxed": 0.16}, "barrier_eV": {"r²SCAN": 0.49, "HSE06": 0.5, "DD-PBE0": 0.5, "HISS": 0.49, "HSE06, relaxed": 0.47}, "barrier's_range_across_methods": {"eV": 0.03, "percent_of_their_mean": 7}, "zero-point_change_eV": -0.02, "rates": {"100 °C": {"prefactor_THz": 43.0, "log10_of_the_rate_per_second": {"r²SCAN": 7.0, "HSE06": 6.9, "DD-PBE0": 6.8, "HISS": 7.0, "HSE06, relaxed": 7.3}, "range_in_decades": 0.5}, "250 °C": {"prefactor_THz": 44.0, "log10_of_the_rate_per_second": {"r²SCAN": 8.9, "HSE06": 8.9, "DD-PBE0": 8.8, "HISS": 8.9, "HSE06, relaxed": 9.1}, "range_in_decades": 0.3}, "400 °C": {"prefactor_THz": 44.0, "log10_of_the_rate_per_second": {"r²SCAN": 9.9, "HSE06": 9.9, "DD-PBE0": 9.9, "HISS": 10.0, "HSE06, relaxed": 10.1}, "range_in_decades": 0.3}}}, {"hop": "F moves to another place", "its_move_Å": 2.34, "its_metals": {"kept": "none", "lost": "Ga2", "gained": "InGaZn"}, "saddles_on_the_way": 3, "film's_change": {"furthest_move": "F by 2.34 Å", "move_over_0.5_Å": "1 F and 1 Ga", "bonds_broken": "1 Ga–O", "bonds_made": "1 Ga–O"}, "saddle": {"its_unstable_mode_moves_most": "F", "its_anions": [{"atom": "F", "its_metals_(and_how_many_O_each_has)": "Ga at 2.08 Å (4 O), Ga at 2.27 Å (4 O)", "Bader_charge_e": -0.8}], "atoms_within_3.5_Å_of_the_moving_F_xyz": "F 0.00 0.00 0.00; Ga 0.41 1.79 0.98; Ga -2.23 0.30 0.29; O -1.26 1.96 -0.12; Zn -0.56 1.53 -1.97; O 1.81 0.80 1.73; O -1.77 0.08 2.09; O -0.11 -0.16 -2.89; O 1.61 -1.86 -1.58; O -2.66 -1.35 -0.47; Zn -1.47 -1.48 -2.25; Ga -1.05 -1.57 2.44; O 0.78 -1.82 2.40; In 2.20 -0.05 -2.28; O 1.40 3.16 0.13; O 1.38 2.06 -2.44", "imaginary_wavenumber_cm⁻¹": 118}, "end": {"it_is": "a fluoride ion", "its_anions": [{"atom": "F", "its_metals_(and_how_many_O_each_has)": "Ga at 2.02 Å (4 O), Zn at 2.23 Å (4 O), In at 2.23 Å (6 O)", "Bader_charge_e": -0.8}]}, "end_over_the_start_eV": {"r²SCAN": 0.06, "HSE06": 0.14, "DD-PBE0": 0.14, "HISS": 0.16, "HSE06, relaxed": 0.12}, "barrier_eV": {"r²SCAN": 0.51, "HSE06": 0.59, "DD-PBE0": 0.62, "HISS": 0.69, "HSE06, relaxed": 0.58}, "barrier's_range_across_methods": {"eV": 0.18, "percent_of_their_mean": 30}, "zero-point_change_eV": -0.04, "rates": {"100 °C": {"prefactor_THz": 18.0, "log10_of_the_rate_per_second": {"r²SCAN": 6.4, "HSE06": 5.3, "DD-PBE0": 4.9, "HISS": 3.9, "HSE06, relaxed": 5.4}, "range_in_decades": 2.5}, "250 °C": {"prefactor_THz": 15.0, "log10_of_the_rate_per_second": {"r²SCAN": 8.3, "HSE06": 7.5, "DD-PBE0": 7.2, "HISS": 6.5, "HSE06, relaxed": 7.6}, "range_in_decades": 1.8}, "400 °C": {"prefactor_THz": 14.0, "log10_of_the_rate_per_second": {"r²SCAN": 9.3, "HSE06": 8.7, "DD-PBE0": 8.5, "HISS": 8.0, "HSE06, relaxed": 8.8}, "range_in_decades": 1.4}}}], "barriers_of_the_other_hops_that_were_found,_in_r²SCAN_at_the_lower_cutoff_eV": [0.79, 1.24, 1.33, 1.69]}], "note_on_the_runs": "A run of rough relaxations has up to four, with the time of all and the steps of the longest.", "run_times": ["rough r²SCAN relaxations of a search, in our DFT code, 6 runs (175 atoms): 137 to 1,302 s each on 4 vCPUs (AMD EPYC, AMD EPYC 9755, Intel Xeon).", "rough r²SCAN bands, with their saddles and descents, in our DFT code, 18 runs (175 atoms): 532 to 12,101 s each on 4 vCPUs (AMD EPYC, AMD EPYC 9755, Intel Xeon).", "r²SCAN saddle search and single point, in our DFT code, 2 runs (175 atoms): 364 to 395 s each on 8 vCPUs (AMD EPYC 9755, Intel Xeon).", "single points in HSE06, DD-PBE0, HISS, with the search for lower states, in our DFT code, 4 runs (175 atoms): 39 to 57 s each on one H100.", "HSE06 saddle search and single point, in our DFT code, 2 runs (175 atoms): 34 to 41 s each on one H100.", "r²SCAN relaxation and single point, in our DFT code, 2 runs (175 atoms): 345 s each on 8 vCPUs (Intel Xeon).", "HSE06 relaxation and single point, in our DFT code, 2 runs (175 atoms): 23 to 24 s each on one H100.", "the whole cell's rough r²SCAN force constants, by finite differences, in our DFT code, 3 runs (175 atoms): 232 to 240 s each on one H100."]}